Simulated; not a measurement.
{"material": "P-42₁c Pd₄Se(001) on I-43d Sc₄C₃(100)", "family": "metals on semiconductors and insulators", "design": {"substrate": "Sc4C3", "film": "Pd4Se", "fit": 1}, "method": "One abrupt interface between two stoichiometric slabs in vacuum, at 0 K, with the film strained to the substrate. Indices are on the axes of each space group's standard setting. Each crystal was relaxed beforehand in r²SCAN+rVV10 in VASP. The learned potential PET-MAD ranked its faces and endings, and with D3 chose the arrangement, and but for magnetic metals and some other magnets set the film's thinning and inner displacements and each slab's far face, which DFT holds as they are. r²SCAN+rVV10 in our DFT code (PAW, 480 eV, dipole correction) relaxed up to 6 Å on each side of the interface, and the same atoms of each slab alone, for up to three pairs of endings. The values are those of the pair with the highest work of separation less the cost of its two cuts, which is the potential's less what the bare slabs gain in DFT. That pair's bare substrate is then looked up in a table, made once beforehand, of the slabs that this library's calculations relaxed for the same cut of that face. The lowest in the same cell and on the same k-mesh is taken, unless one on another mesh, or in a smaller cell that tiles this one, is clearly lower. Any with more paired anions is passed over. The table's slab is run as it stands, in this cell and on this k-mesh, and here it's 0.25 J/m² lower than the search's own. So the work of separation, the substrate's bare levels and the dipole are that slab's. The bare film is the search's own, and may not be its lowest. The field that carries the joined cell's band edges to the interface is still fitted with the search's own slab. Band edges are those of the unstrained bulk crystals in HSE06, plus any spin–orbit shift, lined up by the atoms' potentials in each slab's middle, and followed to the interface along any field there.", "check_against_measurements": {"summary": "The barriers were compared with published measurements on 249 pairs, whatever face was measured and with a pair's two barriers related by its measured gap, and were 0.45 eV off for electrons and 0.53 for holes (root mean square), with the largest misses on wide gaps. Their differences between two substrates under one metal beat predicting none, though for electrons only narrowly without the gaps of over 5 eV, but those between two metals on one substrate didn't: they were 0.44 eV off against 0.38, though 70% of those measured at 0.2 eV or more had the right sign. The works were compared with those of 62 pairs, mostly from liquid drops on ceramics or glass and then raised by 28% (the median by which the solid metals' calculated surface energies exceed their liquids' measured surface tensions), and were 0.76 J/m² too high on average, most of all on nitrides, SiC and diamond, and their differences were worse than predicting none (1.04 against 0.54 J/m²). The dipole is unchecked. Where two metals' barriers were calculated to differ by 0.65 eV or more, the measured difference was typically a third of that, so a ranking of metals is the calculation's, and may not hold in real contacts. The 25 electron barriers that were calculated at 0.6 eV or less, with 1.5 eV or more for holes, were 0.5 eV too low on average. About a fifth of the library was added after this comparison: most of its magnets, ordered alloys and semimetals, every crystal of over 24 atoms, and those with Pr, Nd or a noble gas. Eleven electron barriers with those metals, seven of them Cr's, were then 0.77 eV off, or 0.43 without Cr on BN, which was 2.2 eV too low. Three more were stopped unfinished.", "properties": {"electron barrier": {"bar": "missed, with an error in a change of substrate of 0.63 eV, against a bar of 0.40 and 1.31 for predicting no change", "least_change_taken_as_resolved": "0.65 eV"}, "hole barrier": {"bar": "missed, with an error in a change of substrate of 0.80 eV, against a bar of 0.40 and 1.71 for predicting no change", "least_change_taken_as_resolved": "0.8 eV"}}, "failed": {"a barrier's change between two metals on one substrate": "an error of 0.44 eV, against a bar of 0.40 and 0.38 for predicting no change", "work of separation": "an error in a change of 1.04 J/m², against a bar of 0.45 and 0.54 for predicting no change"}}, "known_limit": "Against measurements of liquid metals on crystals with a gap, this method's works of separation did worse than predicting no change. They are those of ideal, clean faces, and can be many times the measured ones, above all on diamond, SiC and nitrides.", "warnings": ["Nothing tests how far the two crystals would react in time, or whether this interface could be grown. Other faces, endings or oxygen contents can give very different values."], "caution": "Some of these results are doubtful; see the notes after them.", "substrate": {"formula": "Sc4C3", "space_group": "I-43d", "lattice_lengths_A": [7.194, 7.194, 7.194], "face": "(100)", "cells_in_the_ending": 1, "outer_planes_before_relaxing": "C, Sc₂ at 0.4 Å, C at 0.9 Å, Sc₂ at 1.4 Å (the cut goes through a plane of C₂, and leaves it partly filled, with C)", "on_the_relaxed_bare_face": "each element's outermost atom lies at a depth of 0.0 Å for Sc and 0.9 Å for C", "hse06_gap_eV": 0.97, "r2scan_rvv10_gap_without_spin_orbit_coupling_eV": 0.53, "spin_orbit_coupling_included": false, "bare_ionisation_energy_eV": 3.13, "bare_electron_affinity_eV": 2.16}, "film": {"formula": "Pd4Se", "space_group": "P-42_1c", "lattice_lengths_A": [5.255, 5.255, 5.677], "face": "(001)", "cells_in_the_ending": 1, "outer_planes_before_relaxing": "Pd₂, Pd₂ at 1.1 Å, Se at 2.0 Å, Pd₂ at 2.8 Å", "on_the_relaxed_bare_face": "each element's outermost atom lies at a depth of 0.0 Å for Pd and 1.8 Å for Se", "note": "The lattice lengths are the unstrained crystal's, and the bare levels the strained film's.", "bare_work_function_eV": 4.75}, "fit": "2 cells of Pd₄Se(001) on 1 of Sc₄C₃(100), with [110] along [001], in 51.8 Å² and 141 atoms; the film is strained by −3.2% and −3.2% in the plane and +5.3% along its normal", "values": {"electron_barrier_eV": 0.96, "hole_barrier_eV": 0.01, "work_of_separation_J_per_m2": null, "shortest_distance_across_A": 1.97, "interface_dipole_eV": 1.63}, "standard_errors": {"electron_barrier_eV": 0.2, "hole_barrier_eV": 0.2, "interface_dipole_eV": 0.2}, "definitions": {"electron_barrier_eV": "The substrate's conduction edge less the Fermi level.", "hole_barrier_eV": "The Fermi level less the substrate's valence edge.", "work_of_separation_J_per_m2": "The energy to part the interface into two relaxed slabs, with the film still strained.", "shortest_distance_across_A": "The shortest distance between an atom of the substrate and one of the film.", "interface_dipole_eV": "How far joining raises the film's levels against the substrate's, from where a common vacuum level puts them.", "standard_errors": "Rough allowances for tied endings, a field in a slab, charge in r²SCAN's bands or a semimetal's gap on the k-mesh. They aren't statistical, and leave out the method's own error."}, "search": ["Sc₄C₃ ends, before relaxing and in one cell of its face, in C, Sc₂ at 0.4 Å, C at 0.9 Å, Sc₂ at 1.4 Å (the cut goes through a plane of C₂, and leaves it partly filled, with C)", "Pd₄Se ends, before relaxing and in one cell of its face, in Pd₂, Pd₂ at 1.1 Å, Se at 2.0 Å, Pd₂ at 2.8 Å"], "other_endings": ["with Pd₄Se ending in Pd₂, Se at 0.9 Å, Pd₂ at 1.8 Å, Pd₂ at 2.8 Å, the search's own cells rank 0.64 J/m² behind in the same DFT, and that pair was taken no further", "with Pd₄Se ending in Se, Pd₂ at 0.9 Å, Pd₂ at 2.0 Å, Se at 2.8 Å, the search's own cells rank 0.77 J/m² behind in the same DFT, and that pair was taken no further"], "bonding": "shortest distance across 1.97 Å (Pd–C, the film's atom first); contacts within 1.17 times their covalent radii and 0.7 Å of both atoms' shortest: Pd–C 11.6 per nm² at 1.97–2.27 Å, Pd–Sc 23.2 per nm² at 2.46–3.42 Å", "structure": {"cell_A": [[7.194, 0.0, 0.0], [0.0, 7.194, 0.0], [0.0, 0.0, 51.2]], "symbols": "C Sc Sc C Sc Sc C C Sc Sc C Sc Sc C C Sc Sc C Sc Sc C C Sc Sc C Sc Sc C C Sc Sc C Sc Sc C C Sc Sc C Sc Sc C C Sc Sc C Sc Sc C C Sc Sc C Sc Sc C C Sc Sc C Sc Sc C C Sc Sc C Sc Sc C C Sc Sc C Sc Sc C C Sc Sc C Sc Sc C C Sc Sc C Sc Sc C Se Pd Pd Pd Pd Se Pd Pd Pd Pd Se Pd Pd Pd Pd Se Pd Pd Pd Pd Se Pd Pd Pd Pd Se Pd Pd Pd Pd Se Pd Pd Pd Pd Se Pd Pd Pd Pd Se Pd Pd Pd Pd Se Pd Pd Pd Pd", "substrate_atoms": 91, "positions_from_the_learned_potential_A": [[6.37, 4.83, 7.22], [4.6, 5.8, 6.68], [6.26, 2.55, 7.15], [5.19, 0.57, 7.56], [3.02, 0.51, 8.17], [0.07, 6.89, 7.82], [2.95, 5.46, 8.35], [0.98, 1.9, 8.18], [3.4, 3.33, 8.78], [0.57, 4.15, 8.81], [5.49, 3.53, 9.55], [5.12, 5.69, 9.69], [5.67, 1.4, 9.86], [3.5, 1.03, 10.23], [0.06, 6.43, 10.06], [1.33, 1.52, 10.47], [2.22, 5.86, 10.54], [1.81, 3.69, 10.94], [6.8, 3.94, 11.59], [3.95, 3.26, 11.61], [6.37, 1.78, 12.01], [4.54, 5.43, 11.93], [6.83, 6.83, 12.31], [3.96, 0.36, 12.31], [1.8, 0.0, 12.85], [1.44, 2.16, 13.39], [2.16, 5.03, 13.39], [0.0, 4.5, 13.75], [3.6, 2.7, 13.75], [5.03, 5.03, 14.11], [5.76, 2.16, 14.11], [5.4, 0.0, 14.65], [3.24, 0.36, 15.19], [0.36, 6.83, 15.19], [2.7, 5.4, 15.55], [0.9, 1.8, 15.55], [3.24, 3.24, 15.91], [0.36, 3.96, 15.91], [5.4, 3.6, 16.45], [5.03, 5.76, 16.98], [5.76, 1.44, 16.98], [3.6, 0.9, 17.35], [0.0, 6.29, 17.35], [1.44, 1.44, 17.71], [2.16, 5.76, 17.71], [1.8, 3.6, 18.24], [6.83, 3.96, 18.78], [3.96, 3.24, 18.78], [6.29, 1.8, 19.14], [4.5, 5.4, 19.14], [6.83, 6.83, 19.51], [3.96, 0.36, 19.51], [1.8, 0.0, 20.04], [1.44, 2.16, 20.58], [2.16, 5.03, 20.58], [0.0, 4.5, 20.94], [3.6, 2.7, 20.94], [5.03, 5.03, 21.3], [5.76, 2.16, 21.3], [5.4, 0.0, 21.84], [3.24, 0.36, 22.38], [0.36, 6.83, 22.38], [2.7, 5.4, 22.74], [0.9, 1.8, 22.74], [3.24, 3.24, 23.1], [0.36, 3.96, 23.1], [5.4, 3.6, 23.64], [5.03, 5.76, 24.18], [5.76, 1.44, 24.18], [3.59, 0.9, 24.52], [0.01, 6.3, 24.54], [1.44, 1.44, 24.86], [2.16, 5.73, 24.88], [1.78, 3.59, 25.46], [6.8, 3.98, 25.97], [3.97, 3.23, 25.98], [6.3, 1.82, 26.33], [4.48, 5.38, 26.3], [6.83, 6.87, 26.7], [3.97, 0.31, 26.65], [1.81, 0.0, 27.37], [1.38, 2.23, 27.64], [2.16, 5.0, 27.78], [7.18, 4.4, 28.12], [3.6, 2.83, 28.1], [5.01, 5.02, 28.53], [5.76, 2.19, 28.54], [5.42, 0.03, 28.71], [3.27, 0.66, 29.38], [0.32, 6.73, 29.52], [1.06, 1.93, 29.81], [2.94, 4.13, 44.52], [0.8, 4.61, 43.51], [5.08, 3.63, 43.51], [3.41, 5.56, 42.56], [2.48, 2.67, 42.57], [2.94, 0.52, 41.54], [4.33, 3.65, 40.63], [1.55, 4.58, 40.63], [2.46, 1.93, 39.51], [3.41, 6.3, 39.51], [2.94, 4.12, 38.59], [0.75, 4.58, 37.67], [5.12, 3.64, 37.67], [3.41, 5.53, 36.53], [2.46, 2.7, 36.53], [2.8, 0.46, 35.56], [4.21, 3.71, 34.58], [1.42, 4.73, 34.77], [2.05, 2.19, 33.87], [3.02, 6.59, 33.23], [2.78, 4.14, 32.57], [0.48, 5.6, 32.09], [5.01, 4.16, 31.34], [2.68, 5.72, 30.52], [2.84, 3.11, 30.04], [6.54, 0.53, 44.52], [4.39, 1.01, 43.51], [1.49, 0.03, 43.51], [7.0, 1.97, 42.56], [6.07, 6.27, 42.57], [6.53, 4.12, 41.54], [0.73, 0.05, 40.63], [5.14, 0.99, 40.63], [6.06, 5.53, 39.51], [7.01, 2.7, 39.51], [6.53, 0.52, 38.59], [4.35, 0.99, 37.67], [1.52, 0.05, 37.67], [7.01, 1.94, 36.53], [6.06, 6.29, 36.53], [6.42, 4.09, 35.54], [0.56, 0.1, 34.6], [5.0, 1.13, 34.82], [5.57, 5.8, 33.7], [6.78, 3.13, 33.1], [6.33, 0.76, 32.68], [4.14, 1.72, 32.09], [1.43, 1.06, 31.55], [0.2, 3.73, 30.16], [5.21, 6.73, 30.87]], "relaxed_positions_A": [[6.37, 4.83, 7.22], [4.6, 5.8, 6.68], [6.26, 2.55, 7.15], [5.19, 0.57, 7.56], [3.02, 0.51, 8.17], [0.07, 6.89, 7.82], [2.95, 5.46, 8.35], [0.98, 1.9, 8.18], [3.4, 3.33, 8.78], [0.57, 4.15, 8.81], [5.49, 3.53, 9.55], [5.12, 5.69, 9.69], [5.67, 1.4, 9.86], [3.5, 1.03, 10.23], [0.06, 6.43, 10.06], [1.33, 1.52, 10.47], [2.22, 5.86, 10.54], [1.81, 3.69, 10.94], [6.8, 3.94, 11.59], [3.95, 3.26, 11.61], [6.37, 1.78, 12.01], [4.54, 5.43, 11.93], [6.83, 6.83, 12.31], [3.96, 0.36, 12.31], [1.8, 0.0, 12.85], [1.44, 2.16, 13.39], [2.16, 5.03, 13.39], [0.0, 4.5, 13.75], [3.6, 2.7, 13.75], [5.03, 5.03, 14.11], [5.76, 2.16, 14.11], [5.4, 0.0, 14.65], [3.24, 0.36, 15.19], [0.36, 6.83, 15.19], [2.7, 5.4, 15.55], [0.9, 1.8, 15.55], [3.24, 3.24, 15.91], [0.36, 3.96, 15.91], [5.4, 3.6, 16.45], [5.03, 5.76, 16.98], [5.76, 1.44, 16.98], [3.6, 0.9, 17.35], [0.0, 6.29, 17.35], [1.44, 1.44, 17.71], [2.16, 5.76, 17.71], [1.8, 3.6, 18.24], [6.83, 3.96, 18.78], [3.96, 3.24, 18.78], [6.29, 1.8, 19.14], [4.5, 5.4, 19.14], [6.83, 6.83, 19.51], [3.96, 0.36, 19.51], [1.8, 0.0, 20.04], [1.44, 2.16, 20.58], [2.16, 5.03, 20.58], [0.0, 4.5, 20.94], [3.6, 2.7, 20.94], [5.03, 5.03, 21.3], [5.76, 2.16, 21.3], [5.4, 0.0, 21.84], [3.24, 0.36, 22.38], [0.36, 6.83, 22.38], [2.7, 5.4, 22.74], [0.9, 1.8, 22.74], [3.24, 3.24, 23.1], [0.36, 3.96, 23.1], [5.4, 3.6, 23.64], [5.03, 5.76, 24.18], [5.76, 1.44, 24.18], [3.59, 0.89, 24.53], [0.01, 6.3, 24.53], [1.43, 1.43, 24.87], [2.15, 5.74, 24.91], [1.79, 3.59, 25.45], [6.81, 3.97, 25.99], [3.98, 3.23, 25.97], [6.31, 1.81, 26.31], [4.53, 5.38, 26.32], [6.81, 6.87, 26.71], [3.98, 0.31, 26.69], [1.8, -0.04, 27.29], [1.43, 2.18, 27.66], [2.15, 4.97, 27.82], [7.18, 4.34, 28.15], [3.63, 2.75, 28.05], [5.04, 5.02, 28.56], [5.78, 2.18, 28.55], [5.46, 0.01, 28.72], [3.34, 0.63, 29.46], [0.36, 6.76, 29.55], [1.15, 1.85, 29.82], [2.69, 4.38, 44.63], [0.54, 4.87, 43.62], [4.83, 3.88, 43.62], [3.15, 5.82, 42.67], [2.22, 2.93, 42.68], [2.68, 0.78, 41.65], [4.08, 3.9, 40.74], [1.29, 4.84, 40.74], [2.21, 2.19, 39.62], [3.16, 6.56, 39.62], [2.68, 4.37, 38.7], [0.5, 4.84, 37.78], [4.86, 3.9, 37.78], [3.16, 5.79, 36.65], [2.21, 2.95, 36.64], [2.62, 0.72, 35.69], [4.07, 3.92, 34.8], [1.27, 4.89, 34.84], [2.06, 2.32, 33.89], [2.93, 6.64, 33.44], [2.9, 4.23, 32.61], [0.55, 5.48, 32.13], [5.12, 3.98, 31.38], [2.69, 5.69, 30.52], [2.95, 3.11, 30.02], [6.29, 0.79, 44.63], [4.14, 1.27, 43.62], [1.23, 0.29, 43.62], [6.75, 2.22, 42.67], [5.82, 6.53, 42.68], [6.28, 4.38, 41.65], [0.48, 0.31, 40.74], [4.89, 1.24, 40.74], [5.81, 5.78, 39.62], [6.76, 2.96, 39.62], [6.28, 0.78, 38.7], [4.1, 1.24, 37.78], [1.27, 0.3, 37.78], [6.76, 2.19, 36.65], [5.81, 6.55, 36.64], [6.28, 4.38, 35.67], [0.41, 0.31, 34.71], [4.81, 1.26, 34.81], [5.57, 5.89, 33.7], [6.68, 3.16, 33.5], [6.22, 0.87, 32.72], [4.0, 1.55, 32.02], [1.3, 1.09, 31.63], [0.3, 3.67, 30.15], [5.31, 6.61, 30.91]], "largest_force_eV_per_A": 0.069}, "notes_on_the_results": {"warnings": ["Alone, the slab of Sc₄C₃ has states deep in its gap, as a face that isn't fully reconstructed does. Its bare levels, the dipole and the work may therefore be far from a real surface's, and so may the line-up where the crystals hardly bond.", "The Fermi level has reached r²SCAN's own valence band, whose carriers hold it back, so the barriers are less sure. The edges are read just behind the relaxed atoms.", "The joined cell has rearranged, moving an atom of Pd in Pd₄Se by 1.7 Å, and another search could end elsewhere.", "Alone, the slab of Sc₄C₃ has rearranged, moving an atom of C by 2.2 Å. Its bare levels are that slab's, and the work is measured against it.", "The method joins the film to the table's slab again only where under 0.5 J/m² of work is left, so this joined cell is the search's own, and may not be the lowest. A lower one would have a higher work, and could have another line-up and dipole.", "The comparison with measurements had each search's own bare slabs and joined cell, so it doesn't test a work that is found this way."], "why_null": "Values of work_of_separation_J_per_m2 that aren't known to be sound are left out."}, "run_times": ["structure search with the learned potential PET-MAD and D3 (141 atoms): 481 s on 16 vCPUs (AMD EPYC).", "r²SCAN+rVV10 potentials and edges of a bulk crystal in our DFT code (14 atoms): 11 s on 16 vCPUs (Intel Xeon).", "HSE06 band edges of a bulk crystal in our DFT code (14 atoms): 14 s on 16 vCPUs (AMD EPYC).", "r²SCAN+rVV10 relaxation of a slab in our DFT code, 7 runs (50 to 141 atoms): 48 to 794 s each on 16 vCPUs (AMD EPYC, Intel Xeon).", "r²SCAN+rVV10 single point of a slab in our DFT code, 3 runs (141 atoms): 486 to 996 s each on 60 vCPUs (Intel Xeon).", "r²SCAN+rVV10 single point of a slab in our DFT code, 4 runs (50 to 91 atoms): 88 to 348 s each on 16 vCPUs (AMD EPYC, Intel Xeon).", "r²SCAN+rVV10 single point of the table's slab in our DFT code (91 atoms): 714 s on 16 vCPUs (Intel Xeon).", "HSE06 band edges of Sc₄C₃, at listed points and over the zone, in our DFT code (14 atoms): 19 s on 16 vCPUs (Intel Xeon)."]}